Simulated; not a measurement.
{"property": "nucleation of a metal on a surface: a small cluster, flat against heaped", "metal": "Pt", "atoms": 6, "substrate": "Rh(111)", "series": ["Pt clusters on Rh(111), by the number of atoms", "Clusters of 6 atoms on Rh(111), by the metal", "Clusters of 6 Pt atoms, by the substrate"], "slab": "The slab was cut from the bulk crystal, and its lowest 32 atoms are held. Its cell has 64 atoms.", "method": "Plane-wave PAW DFT, with a dipole correction, a 3×3 k-mesh and 0.15 eV of Gaussian smearing, from which the energies are extrapolated to none. PBEsol (cutoff 420 eV) chose the structures. r²SCAN+rVV10 (570 eV) and RPBE (420 eV) relaxed those again wherever they give a value, with no wider search. Each of these has its own lattice constant. In the DFT code each final energy had a search for lower electronic states with collinear spins, which doesn't try every magnetic order. There is no spin–orbit, zero-point or thermal term, and no vibrations were calculated. The free atom is in each method's lowest state, which needn't be the real atom's.", "search": "The learned potentials PET-MAD-S v1.6.0 and PET-OMat-S v1.0.0 (with D3) relaxed 220 random, grown and altered starts, and any that split or came within 4.3 Å of its periodic image was dropped. PBEsol at 420 eV on a 2×2 k-mesh shifted off Γ began to relax 19 of their low structures, and went on with 5, of which 3 had the full settings. A potential also chose some of the relaxations' steps, but every structure here ends on DFT's own forces (at most 0.06 eV/Å, or 0.08 in the other relaxed methods).", "definitions": "A cluster is heaped if an atom sits on top of others, or stands over 1.2 Å above one and clearly further from the slab, so an upright one counts. Any other is called flat, and can be tilted, puckered or even three-dimensional. Either may be a saddle. One under which a bond of the slab has parted counts apart, as reacted. Reactions, alloying and defects weren't searched for. But for their difference, the energies are of the lower of flat and heaped, and a positive binding is a gain.", "known_errors": "This method missed our own marks against measurements. In r²SCAN+rVV10, dimers' binding on metals had a median error of 47% (0.09 eV; always guessing the measured median gives 34%), too strong in 6 of 14, with the right sign in 10 of 11 changes over 0.1 eV. Lone atoms' binding, nearly all on metals, had a median error of 26% (0.53 eV; always guessing the measured median gives 15%), too strong in 21 of 26, with the right sign in 48 of 62 changes over 0.1 eV. Whether the flat cluster of six is the lower gave the observed wetting in 50 of 59 pairs, and wrongly said 'wets' in 9 and 'does not wet' in 0, while guessing that metals alone are wetted gets 50. No nitride, silica or passivated face was among these. A search of twice the effort from another seed, on 25 random pairs of this sort, ended over 0.1 eV lower for 8 of 129 structures and as much higher for 1 (by at most 1.2 eV, or 11% of that one's binding against free atoms). It found 6 forms that the first hadn't, and missed 3. With a denser mesh (and a metal one layer thicker) or a wider sheet, the binding per atom of 12 clusters of four against free atoms moved by at most 0.09 eV (2%). Heaped less flat moved by at most 0.11 eV (10% of its mean size), but for one case whose new search missed the lowest heap, by 2.0 eV.", "doubts": ["Some of these results are doubtful; see the notes after them."], "energies_eV": {"heaped less flat, for the whole cluster (positive if flat is lower)": {"PBEsol": 1.24, "r²SCAN+rVV10": 1.25, "RPBE": 1.11}, "binding per atom, against lone adatoms": {"PBEsol": 0.73, "r²SCAN+rVV10": 0.68, "RPBE": 0.5}, "binding of the last atom, against a lone adatom": {"PBEsol": 1.3, "r²SCAN+rVV10": 1.29, "RPBE": 1.0}, "energy per atom over the bulk metal": {"PBEsol": 0.46, "r²SCAN+rVV10": 0.47, "RPBE": 0.28}, "binding per atom, against free atoms": {"PBEsol": 5.96, "r²SCAN+rVV10": 5.64, "RPBE": 4.55}, "binding against two clusters, of 4 and 2 atoms": {"PBEsol": 1.94, "r²SCAN+rVV10": 1.87, "RPBE": 1.4}, "binding against two clusters, of 3 and 3 atoms": {"PBEsol": 1.59, "r²SCAN+rVV10": 1.42, "RPBE": 0.95}}, "agreement_on_the_sign": {"heaped less flat, for the whole cluster (positive if flat is lower)": "all 3 methods agree", "binding per atom, against lone adatoms": "all 3 methods agree"}, "structures_in_PBEsol": {"surface_cell_ang": [[10.69, 0.0], [5.35, 9.26]], "flat": {"shape": "planar", "raised_atoms": 0, "distances_between_neighbours_ang": [2.6, 2.6, 2.6, 2.6, 2.61, 2.61, 2.71, 2.71, 2.71], "each_atom's_nearest_in_the_slab_ang": ["Rh 2.66, Rh 2.66, Rh 2.69", "Rh 2.66, Rh 2.66, Rh 2.69", "Rh 2.58, Rh 2.58, Rh 2.62", "Rh 2.66, Rh 2.66, Rh 2.69", "Rh 2.58, Rh 2.58, Rh 2.62", "Rh 2.58, Rh 2.58, Rh 2.62"], "heights_over_the_clean_slab's_highest_atom_but_H_ang": [2.17, 2.17, 2.09, 2.17, 2.09, 2.09], "largest_move_of_a_slab_atom_but_H_ang": 0.07, "bader_charge_e": -0.8, "atoms'_Hirshfeld_moments_muB": [0.0, 0.0, 0.0, 0.0, 0.0, 0.0], "moment_of_the_cell_muB": 0.0, "work_function_eV": 5.1, "binding_within_the_cluster_lifted_off_and_frozen_eV": 20.74, "binding_of_that_frozen_cluster_to_the_slab_eV": 15.01, "distance_to_its_periodic_image_ang": 5.5, "atoms_from_its_middle_ang": ["Pt -1.36 0.78 0.04", "Pt 0.00 -1.57 0.04", "Pt 2.60 -1.50 -0.04", "Pt 1.36 0.78 0.04", "Pt 0.00 3.01 -0.04", "Pt -2.60 -1.50 -0.04"], "nearest_slab_atoms_ang": ["Rh 2.73 0.03 -2.11", "Rh 1.39 2.35 -2.11", "Rh 1.34 -2.38 -2.11", "Rh -1.39 2.35 -2.11", "Rh -1.34 -2.38 -2.11", "Rh -2.73 0.03 -2.11", "Rh 4.03 -2.33 -2.08", "Rh 0.00 4.65 -2.08", "Rh -4.03 -2.32 -2.08", "Rh 0.00 0.00 -2.15"]}, "heaped": {"shape": "three-dimensional", "raised_atoms": 1, "distances_between_neighbours_ang": [2.55, 2.6, 2.6, 2.61, 2.63, 2.63, 2.72, 2.72, 2.74, 2.74], "each_atom's_nearest_in_the_slab_ang": ["Rh 3.60", "Rh 2.55, Rh 2.59, Rh 2.59", "Rh 2.55, Rh 2.61, Rh 2.62", "Rh 2.51, Rh 2.67, Rh 2.74", "Rh 2.55, Rh 2.61, Rh 2.62", "Rh 2.51, Rh 2.67, Rh 2.74"], "heights_over_the_clean_slab's_highest_atom_but_H_ang": [3.43, 2.01, 2.09, 2.12, 2.09, 2.12], "largest_move_of_a_slab_atom_but_H_ang": 0.1, "bader_charge_e": -0.69, "atoms'_Hirshfeld_moments_muB": [0.0, 0.0, 0.0, 0.0, 0.0, 0.0], "moment_of_the_cell_muB": 0.0, "work_function_eV": 5.3, "binding_within_the_cluster_lifted_off_and_frozen_eV": 20.29, "binding_of_that_frozen_cluster_to_the_slab_eV": 14.22, "distance_to_its_periodic_image_ang": 6.1, "atoms_from_its_middle_ang": ["Pt -0.04 0.02 1.12", "Pt -1.87 1.08 -0.30", "Pt 0.88 -2.01 -0.22", "Pt -1.73 -1.66 -0.19", "Pt 2.18 0.25 -0.22", "Pt 0.57 2.33 -0.19"], "nearest_slab_atoms_ang": ["Rh -0.55 1.86 -2.39", "Rh -1.88 -0.45 -2.39", "Rh 3.53 -0.48 -2.26", "Rh 2.18 -2.82 -2.26", "Rh -3.27 1.89 -2.27", "Rh 2.18 1.88 -2.26", "Rh -0.53 -2.83 -2.26", "Rh 0.83 -0.48 -2.34", "Rh -3.19 -2.78 -2.21", "Rh 0.81 4.16 -2.21"]}}, "lone_adatom": {"binding_against_the_free_atom_eV": {"PBEsol": 5.23, "r²SCAN+rVV10": 4.95, "RPBE": 4.05}, "in_PBEsol": {"each_atom's_nearest_in_the_slab_ang": ["Rh 2.53, Rh 2.53, Rh 2.53"], "heights_over_the_clean_slab's_highest_atom_but_H_ang": [2.01], "largest_move_of_a_slab_atom_but_H_ang": 0.04, "bader_charge_e": -0.21, "atoms'_Hirshfeld_moments_muB": [0.0], "moment_of_the_cell_muB": 0.0, "work_function_eV": 5.04}}, "free_atom's_unpaired_electrons": {"PBEsol": 2.0, "r²SCAN+rVV10": 2.0, "RPBE": 2.0}, "bulk_metal_cohesive_energy_eV": {"PBEsol": 6.41, "r²SCAN+rVV10": 6.11, "RPBE": 4.83}, "clean_slab_in_PBEsol": {"work_function_eV": 5.29}, "other_runs": "Those of the lone adatom, the clean slab and the other references are in this pair's record of two atoms, and each smaller cluster's in its own.", "notes_on_the_results": {"doubts": ["With 4, 5 and 6 Pt a learned potential gave a lower structure that came too near its periodic image, such as an endless chain, so a larger cell may hold a lower and longer shape.", "The program questioned the state or energy of the flat cluster of 5 in r²SCAN+rVV10 (lower_energy_magnetic_state), the heaped cluster of 5 in r²SCAN+rVV10 (lower_energy_magnetic_state), the flat cluster in r²SCAN+rVV10 (unconfirmed_state), the heaped cluster in r²SCAN+rVV10 (lower_energy_magnetic_state) and the free atom in PBEsol (fractionally_occupied_shell).", "The clean slab is magnetic in r²SCAN+rVV10, which may be an artefact, and the energies there include whatever of that magnetism the metal quenches."]}, "run_times": ["search for a cluster's structures on the learned potential PET-MAD-S v1.6.0 (70 atoms): 447 s on 8 vCPUs (AMD EPYC).", "search for a cluster's structures on the learned potential PET-OMat-S v1.0.0 (70 atoms): 250 s on 8 vCPUs (AMD EPYC).", "PBEsol points of a first look at a cluster (first steps chosen on PET-MAD-S v1.6.0, corrected to them), in the DFT code, 11 runs (70 atoms): 60 to 813 s each on 8 vCPUs (AMD EPYC, AMD EPYC 9755, Intel Xeon).", "PBEsol points of a first look at a cluster (first steps chosen on PET-OMat-S v1.0.0, corrected to them), in the DFT code, 8 runs (70 atoms): 50 to 219 s each on 8 vCPUs (AMD EPYC, AMD EPYC 9755, Intel Xeon).", "PBEsol points that relax a cluster, with the search for lower states (first steps chosen on PET-MAD-S v1.6.0, corrected to them), in the DFT code (70 atoms): 393 s on 16 vCPUs (AMD EPYC).", "PBEsol points that relax a cluster, with the search for lower states (first steps chosen on PET-OMat-S v1.0.0, corrected to them), in the DFT code, 2 runs (70 atoms): 304 to 347 s each on 16 vCPUs (AMD EPYC).", "r²SCAN+rVV10 points that relax a cluster, with the search for lower states (first steps chosen on PET-MAD-S v1.6.0, corrected to them), in the DFT code (70 atoms): 5,189 s on 16 vCPUs (AMD EPYC).", "RPBE points that relax a cluster, with the search for lower states (first steps chosen on PET-MAD-S v1.6.0, corrected to them), in the DFT code (70 atoms): 477 s on 16 vCPUs (AMD EPYC).", "PBEsol single points of a cluster lifted off its slab, with the search for lower states, in the DFT code, 2 runs (6 atoms): 80 to 95 s each on 8 vCPUs (Intel Xeon).", "r²SCAN+rVV10 points that relax a cluster, with the search for lower states (first steps chosen on PET-OMat-S v1.0.0, corrected to them), in the DFT code (70 atoms): 1,124 s on 16 vCPUs (AMD EPYC).", "RPBE points that relax a cluster, with the search for lower states (first steps chosen on PET-OMat-S v1.0.0, corrected to them), in the DFT code (70 atoms): 319 s on 16 vCPUs (AMD EPYC)."]}